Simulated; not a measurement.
{"formula": "SrCa2Po3", "space_group": "Immm", "property": "band gap", "method": {"name": "HSE06, without phonons or spin–orbit coupling, but for the values that name the coupling", "program": "dft", "known_error": "We have no test against measurement on compounds of Po or At, and in our tests on 56 of Tl, Pb or Bi, HSE06 without spin–orbit coupling missed the measured gap by 0.5 eV on average, and was usually too wide."}, "notes": ["The change that spin–orbit coupling makes to the gap is from HSE06 made self-consistent with it.", "The gap with the coupling is the one to compare with measurement.", "In our tests on 16 gaps under 4 eV, HSE06 with the coupling was 0.2 eV narrower than measured on average, and it can be 1 eV narrower in an ionic crystal.", "Coordinates of k are in the reciprocal axes of the conventional cell.", "The remaining notes are on the crystal's structure and ground state.", "Nearly all the compounds of Po from which the hull is built are copies of like elements' compounds, so a missing competing phase is likelier than usual."], "structure": {"cell": {"a": 4.665, "b": 6.622, "c": 14.008}, "sites": [["Sr", "2a", 0, 0, 0], ["Ca", "4i", 0, 0, 0.3345], ["Po", "2d", 0.5, 0, 0.5], ["Po", "4j", 0.5, 0, 0.1737]], "relaxed_in": "r²SCAN+rVV10", "starting_structure": "a guess, made by putting other elements into another crystal's structure, with its cell estimated from like compounds, by learned potentials and a fit to DFT's volumes"}, "values": {"band_gap_eV": 2.1, "gap_type": "indirect", "valence_top_at": "Γ", "conduction_bottom_at": "zone-boundary point k = (0, 0, 1)", "least_direct_gap_eV": 2.4, "least_direct_gap_at": "Γ", "band_gap_with_spin_orbit_eV": 1.25, "least_direct_gap_with_spin_orbit_eV": 1.57}, "ground_state": {"method": "r²SCAN+rVV10", "program": "dft", "energy_above_hull_meV_per_atom": 9, "band_gap_eV": 1.77, "band_gap_with_spin_orbit_eV": 1.0, "magnetic_order": "none"}, "run_times": {"this_property": ["HSE06 single point with band energies (6 atoms, 48 k-points, bands at 1 k-point): 18 s on 16 vCPUs (Intel Xeon).", "HSE06 single point (6 atoms, 16 k-points): 7 s on 16 vCPUs (Intel Xeon).", "HSE06+SOC single point (6 atoms, 16 k-points): 1.9 min on 16 vCPUs (Intel Xeon).", "Together these used 38 vCPU-minutes."]}}